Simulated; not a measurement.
{"material": "P6₃/mmc InGaO₃(11-20) on Ibam SiSe₂(010)", "family": "junctions of semiconductors and insulators", "design": {"substrate": "SiSe2", "film": "InGaO3", "fit": 1}, "method": "One abrupt interface between two stoichiometric slabs in vacuum, at 0 K, with the film strained to the substrate. Indices are on the axes of each space group's standard setting. Each crystal was relaxed beforehand in r²SCAN+rVV10 in VASP. The learned potential PET-MAD ranked its faces and endings, and with D3 chose the arrangement, and but for magnetic metals and some other magnets set the film's thinning and inner displacements and each slab's far face, which DFT holds as they are. r²SCAN+rVV10 in our DFT code (PAW, 480 eV, dipole correction) relaxed up to 6 Å on each side of the interface, and the same atoms of each slab alone, for up to three pairs of endings. The values are those of the pair with the highest work of separation less the cost of its two cuts, which is the potential's less what the bare slabs gain in DFT. Band edges are those of the unstrained bulk crystals in HSE06, plus any spin–orbit shift from r²SCAN in VASP, lined up by the atoms' potentials in each slab's middle, and followed to the interface along any field there.", "check_against_measurements": {"summary": "The valence offsets were compared with published measurements on 103 pairs, whatever face was measured, and the conduction offsets on 40, many of them derived from measured gaps. They were 0.91 and 0.93 eV off (root mean square). Half of the valence offsets were within 0.38 eV, but 19 missed by over 1 eV, and the worst by 3.9 eV. Sorted afterwards, those with a face that is said to be made neutral by a partly filled plane, or with a warning of a field, did no better than predicting no change, and those with a gap of over 6 eV were about 1.2 eV off. The work and the dipole are unchecked. About a fifth of the library was added after this comparison: most of its magnets, ordered alloys and semimetals, every crystal of over 24 atoms, and those with Pr, Nd or a noble gas.", "properties": {"valence offset": {"bar": "missed, with a mean error in a change of 0.92 eV, against a bar of 0.35 and 1.76 for predicting no change", "least_change_taken_as_resolved": "0.95 eV"}, "conduction offset": {"bar": "missed, with a mean error in a change of 0.70 eV, against a bar of 0.35 and 1.42 for predicting no change", "least_change_taken_as_resolved": "0.95 eV"}}}, "known_limit": "Our DFT code often warns that a k-mesh, which is shifted off Γ, lacks the crystal's symmetry. For 107 bulk crystals with that warning, the HSE06 gaps were within 0.1 eV of VASP's. Its effect on the slabs is untested.", "warnings": ["Nothing tests how far the two crystals would react in time, or whether this interface could be grown. Other faces, endings or oxygen contents can give very different values."], "substrate": {"formula": "SiSe2", "space_group": "Ibam", "lattice_lengths_A": [6.008, 9.642, 5.851], "face": "(010)", "cells_in_the_ending": 1, "outer_planes_before_relaxing": "Se₂, Si₂ at 1.2 Å, Se₂ at 2.4 Å", "on_the_relaxed_bare_face": "each element's outermost atom lies at a depth of 0.0 Å for Se and 1.2 Å for Si", "hse06_gap_eV": 2.66, "r2scan_rvv10_gap_without_spin_orbit_coupling_eV": 2.04, "spin_orbit_coupling_included": true, "bare_ionisation_energy_eV": 6.22, "bare_electron_affinity_eV": 3.56}, "film": {"formula": "InGaO3", "space_group": "P6_3/mmc", "lattice_lengths_A": [3.322, 3.322, 12.027], "face": "(11-20)", "cells_in_the_ending": 1, "outer_planes_before_relaxing": "In₂Ga₂O₆, In₂Ga₂O₆ at 1.7 Å", "on_the_relaxed_bare_face": "each element's outermost atom lies at a depth of 0.0 Å for O, 0.2 Å for In and 0.3 Å for Ga", "note": "The lattice lengths are the unstrained crystal's, and the bare levels the strained film's.", "hse06_gap_eV": 3.3, "r2scan_rvv10_gap_without_spin_orbit_coupling_eV": 2.19, "spin_orbit_coupling_included": true, "bare_ionisation_energy_eV": 7.22, "bare_electron_affinity_eV": 3.92}, "fit": "1 cell of InGaO₃(11-20) on 2 of SiSe₂(010), with [1-100] along [001], in 70.3 Å² and 158 atoms; the film is strained by +1.7% and −0.1% in the plane and −0.6% along its normal", "values": {"valence_offset_eV": -0.33, "conduction_offset_eV": 0.31, "work_of_separation_J_per_m2": 0.39, "shortest_distance_across_A": 2.88, "interface_dipole_eV": 0.68, "alignment": "straddling (type I), with the lower conduction edge in SiSe₂ and the higher valence edge in SiSe₂"}, "standard_errors": {}, "definitions": {"valence_offset_eV": "The film's valence edge less the substrate's.", "conduction_offset_eV": "The film's conduction edge less the substrate's.", "work_of_separation_J_per_m2": "The energy to part the interface into two relaxed slabs, with the film still strained.", "shortest_distance_across_A": "The shortest distance between an atom of the substrate and one of the film.", "interface_dipole_eV": "How far joining raises the film's levels against the substrate's, from where a common vacuum level puts them."}, "search": ["the learned potential PET-MAD, with D3's dispersion, relaxed 32 placings, and has a work of separation of 0.37 J/m² for this one", "SiSe₂ ends, before relaxing and in one cell of its face, in Se₂, Si₂ at 1.2 Å, Se₂ at 2.4 Å", "InGaO₃ ends, before relaxing and in one cell of its face, in In₂Ga₂O₆, In₂Ga₂O₆ at 1.7 Å"], "other_endings": [], "bonding": "shortest distance across 2.88 Å (In–Se, the film's atom first); contacts within 1.17 times their covalent radii and 0.7 Å of both atoms' shortest: In–Se 2.8 per nm² at 2.88 Å", "structure": {"cell_A": [[5.851, 0.0, 0.0], [0.0, 12.015, 0.0], [0.0, 0.0, 50.4]], "symbols": "Se Se Si Si Se Se Se Se Si Si Se Se Se Se Si Si Se Se Se Se Si Si Se Se Se Se Si Si Se Se Se Se Si Si Se Se Se Se Si Si Se Se Se Se Si Si Se Se In In Ga Ga O O O O O O In In Ga Ga O O O O O O In In Ga Ga O O O O O O In In Ga Ga O O O O O O In In Ga Ga O O O O O O In In Ga Ga O O O O O O In In Ga Ga O O O O O O In In Ga Ga O O O O O O In In Ga Ga O O O O O O In In Ga Ga O O O O O O In In Ga Ga O O O O O O", "substrate_atoms": 48, "positions_from_the_learned_potential_A": [[5.85, 4.27, 7.16], [2.92, 1.77, 7.15], [4.39, 3.01, 8.38], [1.46, 3.01, 8.38], [5.85, 1.74, 9.58], [2.92, 4.28, 9.59], [2.93, 1.28, 12.04], [0.0, 4.73, 12.04], [1.46, 0.0, 13.24], [4.39, 0.0, 13.24], [2.93, 4.73, 14.44], [0.0, 1.28, 14.44], [0.0, 4.29, 16.86], [2.93, 1.72, 16.86], [4.39, 3.0, 18.06], [1.46, 3.0, 18.06], [0.0, 1.72, 19.26], [2.93, 4.29, 19.26], [2.29, 1.23, 22.02], [0.57, 4.75, 21.71], [0.84, 11.86, 23.12], [3.79, 11.87, 23.02], [3.5, 4.37, 24.01], [5.2, 0.91, 24.46], [5.85, 10.27, 7.16], [2.92, 7.78, 7.15], [4.39, 9.02, 8.38], [1.46, 9.02, 8.38], [5.85, 7.75, 9.58], [2.92, 10.29, 9.59], [2.93, 7.29, 12.04], [0.0, 10.73, 12.04], [1.46, 6.01, 13.24], [4.39, 6.01, 13.24], [2.93, 10.73, 14.44], [0.0, 7.29, 14.44], [0.0, 10.29, 16.86], [2.93, 7.73, 16.86], [4.39, 9.01, 18.06], [1.46, 9.01, 18.06], [0.0, 7.73, 19.26], [2.93, 10.29, 19.26], [3.56, 7.25, 22.01], [5.28, 10.75, 21.72], [2.05, 5.87, 23.02], [5.01, 5.86, 23.11], [2.35, 10.37, 24.01], [0.65, 6.92, 24.46], [2.94, 4.85, 43.04], [2.9, 10.86, 43.04], [1.32, 2.16, 42.97], [4.52, 8.17, 42.97], [3.14, 2.54, 43.14], [2.7, 8.54, 43.14], [1.0, 4.04, 43.25], [4.54, 6.28, 43.19], [4.84, 10.05, 43.25], [1.3, 0.27, 43.19], [5.85, 5.27, 41.65], [5.84, 11.28, 41.65], [4.01, 2.18, 41.53], [1.82, 8.19, 41.53], [0.07, 2.1, 41.53], [5.76, 8.1, 41.53], [4.06, 4.16, 41.35], [1.93, 6.21, 41.62], [1.78, 10.16, 41.35], [3.91, 0.21, 41.62], [2.94, 5.27, 39.86], [2.9, 11.27, 39.86], [1.0, 2.22, 39.85], [4.83, 8.23, 39.85], [2.94, 2.14, 39.91], [2.89, 8.14, 39.91], [1.02, 4.17, 39.92], [4.88, 6.27, 39.86], [4.82, 10.18, 39.92], [0.96, 0.26, 39.86], [5.85, 5.21, 38.24], [5.84, 11.22, 38.24], [3.88, 2.21, 38.24], [1.95, 8.21, 38.24], [5.82, 2.21, 38.24], [0.02, 8.21, 38.24], [3.9, 4.17, 38.24], [1.94, 6.25, 38.24], [1.94, 10.18, 38.24], [3.9, 0.24, 38.24], [2.92, 5.21, 36.59], [2.92, 11.22, 36.59], [0.96, 2.21, 36.59], [4.88, 8.21, 36.59], [2.9, 2.21, 36.59], [2.94, 8.21, 36.59], [0.98, 4.17, 36.59], [4.86, 6.25, 36.59], [4.86, 10.18, 36.59], [0.97, 0.24, 36.59], [5.85, 5.21, 34.94], [5.84, 11.22, 34.94], [3.88, 2.21, 34.94], [1.95, 8.21, 34.94], [5.82, 2.21, 34.94], [0.02, 8.21, 34.94], [3.9, 4.17, 34.94], [1.94, 6.25, 34.94], [1.94, 10.18, 34.94], [3.9, 0.24, 34.94], [2.92, 5.21, 33.29], [2.92, 11.22, 33.29], [0.96, 2.21, 33.29], [4.88, 8.21, 33.29], [2.9, 2.21, 33.29], [2.94, 8.21, 33.28], [0.98, 4.17, 33.29], [4.86, 6.25, 33.29], [4.86, 10.18, 33.29], [0.97, 0.24, 33.29], [5.85, 5.21, 31.64], [5.84, 11.22, 31.64], [3.88, 2.21, 31.64], [1.95, 8.21, 31.63], [5.82, 2.21, 31.64], [0.02, 8.21, 31.63], [3.9, 4.17, 31.64], [1.94, 6.25, 31.64], [1.94, 10.18, 31.64], [3.9, 0.24, 31.64], [2.93, 5.27, 30.0], [2.91, 11.27, 30.0], [1.0, 2.22, 30.03], [4.84, 8.23, 30.03], [2.94, 2.14, 29.97], [2.9, 8.14, 29.97], [1.02, 4.18, 29.97], [4.87, 6.26, 30.02], [4.82, 10.18, 29.96], [0.96, 0.26, 30.02], [5.84, 5.27, 28.23], [5.85, 11.27, 28.23], [4.0, 2.18, 28.35], [1.84, 8.18, 28.34], [0.05, 2.13, 28.38], [5.79, 8.13, 28.38], [4.03, 4.16, 28.5], [1.92, 6.2, 28.24], [1.81, 10.17, 28.49], [3.92, 0.2, 28.24], [2.94, 4.86, 26.8], [2.9, 10.87, 26.8], [1.29, 2.19, 26.94], [4.55, 8.2, 26.94], [3.11, 2.52, 26.75], [2.73, 8.53, 26.74], [0.96, 4.04, 26.62], [4.57, 6.32, 26.72], [4.88, 10.05, 26.62], [1.28, 0.31, 26.72]], "relaxed_positions_A": [[5.85, 4.27, 7.16], [2.92, 1.77, 7.15], [4.39, 3.01, 8.38], [1.46, 3.01, 8.38], [5.85, 1.74, 9.58], [2.92, 4.28, 9.59], [2.93, 1.28, 12.04], [0.0, 4.73, 12.04], [1.46, 0.0, 13.24], [4.39, 0.0, 13.24], [2.93, 4.73, 14.44], [0.0, 1.28, 14.44], [0.0, 4.29, 16.86], [2.93, 1.72, 16.86], [4.39, 3.0, 18.06], [1.46, 3.0, 18.06], [0.0, 1.72, 19.26], [2.93, 4.29, 19.26], [2.3, 1.24, 22.03], [0.55, 4.74, 21.71], [0.85, 11.86, 23.12], [3.8, 11.87, 23.02], [3.49, 4.37, 24.02], [5.21, 0.9, 24.47], [5.85, 10.27, 7.16], [2.92, 7.78, 7.15], [4.39, 9.02, 8.38], [1.46, 9.02, 8.38], [5.85, 7.75, 9.58], [2.92, 10.29, 9.59], [2.93, 7.29, 12.04], [0.0, 10.73, 12.04], [1.46, 6.01, 13.24], [4.39, 6.01, 13.24], [2.93, 10.73, 14.44], [0.0, 7.29, 14.44], [0.0, 10.29, 16.86], [2.93, 7.73, 16.86], [4.39, 9.01, 18.06], [1.46, 9.01, 18.06], [0.0, 7.73, 19.26], [2.93, 10.29, 19.26], [3.55, 7.25, 22.02], [5.29, 10.74, 21.72], [2.04, 5.86, 23.02], [5.0, 5.86, 23.12], [2.35, 10.37, 24.02], [0.64, 6.91, 24.47], [2.94, 4.85, 43.03], [2.9, 10.86, 43.03], [1.32, 2.16, 42.96], [4.52, 8.17, 42.96], [3.14, 2.54, 43.13], [2.7, 8.55, 43.13], [1.0, 4.05, 43.24], [4.54, 6.28, 43.18], [4.84, 10.05, 43.24], [1.3, 0.27, 43.18], [5.85, 5.27, 41.64], [5.84, 11.28, 41.64], [4.02, 2.18, 41.52], [1.82, 8.19, 41.52], [0.07, 2.1, 41.52], [5.77, 8.11, 41.52], [4.06, 4.16, 41.34], [1.93, 6.21, 41.61], [1.78, 10.17, 41.35], [3.92, 0.21, 41.61], [2.94, 5.27, 39.86], [2.9, 11.28, 39.86], [1.0, 2.22, 39.84], [4.83, 8.23, 39.84], [2.94, 2.14, 39.9], [2.89, 8.15, 39.9], [1.02, 4.17, 39.91], [4.88, 6.27, 39.85], [4.82, 10.18, 39.91], [0.96, 0.26, 39.85], [5.85, 5.21, 38.23], [5.84, 11.22, 38.23], [3.89, 2.21, 38.23], [1.95, 8.22, 38.23], [5.82, 2.21, 38.23], [0.02, 8.22, 38.23], [3.9, 4.17, 38.23], [1.94, 6.25, 38.23], [1.94, 10.18, 38.23], [3.9, 0.24, 38.23], [2.92, 5.21, 36.58], [2.92, 11.22, 36.58], [0.96, 2.21, 36.58], [4.88, 8.22, 36.58], [2.9, 2.21, 36.58], [2.94, 8.22, 36.58], [0.98, 4.17, 36.58], [4.87, 6.25, 36.58], [4.86, 10.18, 36.58], [0.98, 0.24, 36.58], [5.85, 5.21, 34.93], [5.84, 11.22, 34.93], [3.89, 2.21, 34.93], [1.95, 8.22, 34.93], [5.82, 2.21, 34.93], [0.02, 8.22, 34.93], [3.9, 4.17, 34.93], [1.94, 6.25, 34.93], [1.94, 10.18, 34.93], [3.9, 0.24, 34.93], [2.92, 5.21, 33.28], [2.92, 11.22, 33.28], [0.96, 2.21, 33.28], [4.88, 8.22, 33.28], [2.9, 2.21, 33.28], [2.94, 8.22, 33.28], [0.98, 4.17, 33.28], [4.87, 6.25, 33.28], [4.86, 10.18, 33.28], [0.98, 0.24, 33.28], [5.85, 5.21, 31.63], [5.84, 11.22, 31.63], [3.89, 2.21, 31.63], [1.95, 8.22, 31.63], [5.82, 2.21, 31.63], [0.02, 8.22, 31.62], [3.9, 4.17, 31.63], [1.94, 6.25, 31.63], [1.94, 10.18, 31.63], [3.9, 0.24, 31.63], [2.93, 5.26, 30.0], [2.91, 11.27, 30.0], [1.0, 2.22, 30.03], [4.84, 8.23, 30.02], [2.94, 2.14, 29.96], [2.9, 8.15, 29.96], [1.01, 4.17, 29.95], [4.87, 6.27, 30.0], [4.83, 10.18, 29.95], [0.97, 0.26, 30.0], [5.85, 5.28, 28.23], [5.85, 11.29, 28.23], [4.0, 2.18, 28.34], [1.84, 8.19, 28.34], [0.04, 2.11, 28.37], [5.8, 8.12, 28.37], [4.03, 4.17, 28.48], [1.93, 6.21, 28.23], [1.81, 10.18, 28.48], [3.91, 0.2, 28.23], [2.94, 4.88, 26.8], [2.9, 10.88, 26.8], [1.29, 2.19, 26.94], [4.55, 8.2, 26.94], [3.11, 2.51, 26.73], [2.73, 8.52, 26.73], [0.96, 4.04, 26.62], [4.57, 6.32, 26.7], [4.88, 10.05, 26.62], [1.27, 0.32, 26.7]], "largest_force_eV_per_A": 0.041}, "run_times": ["structure search with the learned potential PET-MAD and D3 (158 atoms): 364 s on 16 vCPUs (AMD EPYC).", "r²SCAN+rVV10 potentials and edges of a bulk crystal in our DFT code, 2 runs (6 to 10 atoms): 6 s each on 16 vCPUs (AMD EPYC).", "HSE06 band edges of a bulk crystal in our DFT code, 2 runs (6 to 10 atoms): 8 to 11 s each on 16 vCPUs (AMD EPYC).", "r²SCAN+rVV10 relaxation of a slab in our DFT code, 3 runs (48 to 158 atoms): 52 to 261 s each on 16 vCPUs (AMD EPYC, Intel Xeon).", "r²SCAN+rVV10 single point of a slab in our DFT code, 3 runs (48 to 158 atoms): 20 to 248 s each on 16 vCPUs (AMD EPYC, Intel Xeon)."]}